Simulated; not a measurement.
{"subject": "Segregation of B to the Σ7 (321)[-111] symmetric tilt boundary of Ir (fcc)", "series": ["Guests at the Σ7 (321)[-111] symmetric tilt boundary of Ir (fcc), in which the guest changes", "B at the grain boundaries of Ir (fcc), in which the boundary changes", "B at the Σ7 (321)[-111] symmetric tilt boundary of fcc metals, in which the host changes"], "method": "Plane-wave PAW r²SCAN, at a cutoff of 570 eV, with no spin–orbit coupling, zero-point energy or entropy. The periodic cell has 144 sites and one guest for every 0.83 nm² of the boundary, 8.6 Å from its images. Its size is fixed, and its second boundary, whose atoms are held, is 12.6 Å away. The learned potential PET-MAD proposed forms at the boundary from 62 starts. r²SCAN relaxed 6 of those forms, mostly the likeliest to be lowest. The perfect crystal, in a cell of 108 sites, was searched likewise. The starts had the guest both on sites and in holes, and an atom that it replaces goes to the perfect crystal. A guest beside a vacancy wasn't tried, and a large one may lie lower there. Relaxations ran to 0.015 eV/Å, looser than the program's default, on 5 k-points with a Gaussian smearing of 0.25 eV. Each energy is a single point on 29 k-points, at a smearing of 0.15 eV, with a search for lower electronic states, extrapolated to no smearing. In those the program solves a few k-points and interpolates to the rest, which isn't its default, and the search's trials take a coarser mesh. The other cells' meshes are about as dense. The other methods are such single points on r²SCAN's lowest structures, scaled to their own volume of Ir: PBEsol (330 eV, lengths × 0.9959) and RPBE (330 eV, lengths × 1.011). Neighbours are an element's atoms up to 1.25 times as far as its nearest. A segregation energy is a form's energy less that of the guest's lowest form in the perfect crystal, so a negative one means that the boundary binds it. Whether the guest would dissolve or precipitate isn't tested.", "known_errors": "In our tests on 14 cases in metals, twice the area moved the lowest segregation energy by 0.04 eV on average (6% of the mean size, and at most 0.20 eV), and the change in the work of separation by 0.05 eV on average (5% of the mean size, and at most 0.39 eV). Harder searches on other potentials found a form over 0.05 eV lower, in the bulk or at the boundary, in none of 40 random cases, and on the faces in 1 of 40.", "lab_check": "This sort missed its lab check, of segregation energies in metals. Differences between guests' enthalpies in one metal were off by 0.43 eV, or 139% of their measured size. The median of three of our higher-energy boundaries stood for a polycrystal. Ours is the lowest site's energy at 0 K, while a measurement is made hot, and averages over many sites.", "clean_boundary": {"method": "r²SCAN", "crystal": "fcc", "sigma": 7, "disorientation_deg": 38.21, "energy_J_m2": 1.521, "excess_volume_A": 0.28, "work_of_separation_J_m2": 4.77, "roomiest_hole_radius_A": 2.17, "roomiest_hole_radius_in_the_bulk_A": 1.92, "repeat_in_coincidence_cells": 1, "found_by": "A search of 1,725 trials on interatomic potentials, ranked by the learned PET-MAD, varied the grains' slide, the boundary's number of atoms and its repeat, at the crystal's composition. r²SCAN relaxed the lowest candidates, and this is the lowest of those that ended soundly, or the simplest that ties with it."}, "in_the_perfect_crystal": [{"form": "interstitial", "r²SCAN": {"nearest_site_of_the_clean_cell_A": 1.92, "guest_to_neighbours_A": {"Ir": [2.05, 2.05, 2.05, 2.05, 2.05, 2.05]}, "guest_Voronoi_volume_A3": 8.6, "largest_move_of_the_host_A": 0.13, "guest_Bader_charge_e": 0.39}}, {"form": "in place of Ir", "r²SCAN": {"site_without_the_guest": {"neighbours": "12 Ir at a mean 2.72 Å", "Voronoi_volume_A3": 14.2}, "guest_off_that_site_A": 1.4, "guest_to_neighbours_A": {"Ir": [2.04, 2.04, 2.04, 2.04, 2.45]}, "guest_Voronoi_volume_A3": 12.5, "largest_move_of_the_host_A": 0.07, "guest_Bader_charge_e": 0.48, "above_the_lowest_eV": 0.61}}], "at_the_boundary": [{"form": "interstitial, 0.5 Å from the plane", "such_places_per_nm2": 7.23, "r²SCAN": {"nearest_site_of_the_clean_cell_A": 2.15, "guest_to_neighbours_A": {"Ir": [2.16, 2.18, 2.2, 2.26, 2.26, 2.34, 2.57, 2.64, 2.7]}, "guest_Voronoi_volume_A3": 10.3, "largest_move_of_the_host_A": 0.07, "guest_Bader_charge_e": 0.28, "segregation_energy_eV": -1.63}}, {"form": "interstitial, 0.8 Å from the plane", "such_places_per_nm2": 7.23, "r²SCAN": {"nearest_site_of_the_clean_cell_A": 1.74, "guest_to_neighbours_A": {"Ir": [2.0, 2.02, 2.08, 2.09, 2.09]}, "guest_Voronoi_volume_A3": 10.7, "largest_move_of_the_host_A": 0.32, "guest_Bader_charge_e": 0.52, "segregation_energy_eV": -1.02}}, {"form": "interstitial, 0.2 Å from the plane", "such_places_per_nm2": 7.23, "r²SCAN": {"nearest_site_of_the_clean_cell_A": 1.68, "guest_to_neighbours_A": {"Ir": [2.0, 2.0, 2.04, 2.18, 2.2]}, "guest_Voronoi_volume_A3": 11.0, "largest_move_of_the_host_A": 0.35, "guest_Bader_charge_e": 0.47, "segregation_energy_eV": -0.89}}, {"form": "in place of Ir, on the plane", "such_places_per_nm2": 7.23, "r²SCAN": {"site_without_the_guest": {"neighbours": "9 Ir at a mean 2.62 Å", "Voronoi_volume_A3": 14.7}, "guest_off_that_site_A": 0.82, "guest_to_neighbours_A": {"Ir": [2.17, 2.18, 2.18, 2.18, 2.26]}, "guest_Voronoi_volume_A3": 12.2, "largest_move_of_the_host_A": 0.95, "guest_Bader_charge_e": 0.35, "segregation_energy_eV": -0.68}}, {"form": "off its site, 0.6 Å from the plane, with one Ir site left empty 2.0 Å away", "such_places_per_nm2": 7.23, "r²SCAN": {"site_without_the_guest": {"neighbours": "11 Ir at a mean 2.70 Å", "Voronoi_volume_A3": 14.7}, "guest_off_that_site_A": 2.01, "guest_to_neighbours_A": {"Ir": [2.15, 2.19, 2.23, 2.32, 2.32, 2.36, 2.54]}, "guest_Voronoi_volume_A3": 12.2, "largest_move_of_the_host_A": 0.17, "guest_Bader_charge_e": 0.27, "segregation_energy_eV": -0.41}}, {"form": "interstitial, 2.2 Å from the plane", "such_places_per_nm2": 7.23, "r²SCAN": {"nearest_site_of_the_clean_cell_A": 1.79, "guest_to_neighbours_A": {"Ir": [2.05, 2.05, 2.05, 2.08, 2.1, 2.18]}, "guest_Voronoi_volume_A3": 9.2, "largest_move_of_the_host_A": 0.31, "guest_Bader_charge_e": 0.34, "segregation_energy_eV": -0.26}}], "lowest_form": {"segregation_energy_eV": {"r²SCAN": -1.63, "PBEsol": -1.86, "RPBE": -1.49}, "agreement": "The methods agree on the sign. In r²SCAN, PBEsol and RPBE the boundary binds the guest. They span 0.37 eV, or 20% of the largest."}, "cohesion": {"method": "The cell is parted at the weakest cut that was found for the clean boundary (others may be as weak) by 13 Å of vacuum, with a dipole correction, and relaxed. The change in the work of separation is the guest's energy on the faces less that in its lowest form at the boundary (Rice and Wang's measure), so a positive one strengthens it and a negative one embrittles it. This is ideal brittle parting, with no plasticity, and it matters only as far as the guest gathers there. r²SCAN relaxed 4 of the potential's forms on the faces. Places that would also send a loosely bound Ir atom of the face to the perfect crystal aren't counted.", "lab_check": "This sort passed its lab check, of the sign of a guest's effect on cohesion in metals. Most of those measurements are loose, and the size of the change is unchecked.", "with_the_guest_in_its_lowest_form_on_or_just_under_either_face": {"form": "added, in the outermost plane of a face", "r²SCAN": {"guest_to_neighbours_A": {"Ir": [2.0, 2.0, 2.16, 2.22]}, "largest_move_of_the_host_A": 0.14, "guest_Bader_charge_e": 0.39, "change_in_work_function_eV": 0.11, "segregation_energy_eV": -1.88}, "change_in_work_of_separation_eV_per_guest": {"r²SCAN": -0.24, "PBEsol": -0.01, "RPBE": -0.11}, "at_this_coverage": {"r²SCAN": {"J_m2": -0.05, "percent_of_the_clean_work": -1.0}}, "agreement": "In r²SCAN and RPBE it lowers the work of separation of the boundary. In PBEsol the value is within 0.05 eV of zero. They span 0.23 eV, or 96% of the largest."}, "with_the_guest_left_where_that_cut_finds_it": {"form": "added, 0.2 Å beneath the outermost plane of a face", "r²SCAN": {"guest_to_neighbours_A": {"Ir": [2.08, 2.1, 2.1, 2.11]}, "largest_move_of_the_host_A": 0.1, "guest_Bader_charge_e": 0.28, "change_in_work_function_eV": 0.05, "segregation_energy_eV": -1.72}, "change_in_work_of_separation_eV_per_guest": {"r²SCAN": -0.08, "PBEsol": 0.08, "RPBE": 0.03}, "at_this_coverage": {"r²SCAN": {"J_m2": -0.02, "percent_of_the_clean_work": -0.3}}, "agreement": "The methods disagree on the sign. In r²SCAN it lowers the work of this parting, which isn't the easiest. In PBEsol it raises the work of this parting, which isn't the easiest. In RPBE the value is within 0.05 eV of zero. They span 0.16 eV, or 200% of the largest."}}, "structure": {"about": "The lowest form at the boundary, relaxed in r²SCAN, in Å, from the guest outwards. The boundary is normal to z.", "cell": [[8.88, -4.153, 0.0], [2.22, 8.306, 0.0], [0.0, 0.0, 25.233]], "atoms": "B 0.00 0.00 0.00; Ir -0.15 0.82 -2.00; Ir 1.02 -0.32 1.90; Ir -1.35 1.01 1.42; Ir -1.22 -1.59 1.04; Ir 1.99 0.97 -0.44; Ir -0.11 -1.84 -1.44; Ir -2.37 -0.30 -0.94; Ir -0.08 2.64 -0.06; Ir 2.18 -1.59 -0.06; Ir 2.11 -0.67 -2.51; Ir 0.99 2.31 2.45; Ir 0.87 -3.20 1.39; Ir -2.35 2.33 -1.47; Ir -1.27 -0.67 3.50; Ir -2.48 -3.19 -0.41; Ir -0.13 -0.95 -4.03; Ir 2.09 2.02 -3.00; Ir -2.36 0.53 -3.53; Ir 3.25 2.59 1.03; Ir -0.14 3.50 -2.51; Ir -2.35 -2.14 -2.99; Ir 2.08 -3.34 -2.00; Ir -3.42 2.59 1.03; Ir 3.18 0.82 2.97; Ir 3.20 -1.85 2.45; Ir 4.33 -0.28 -0.92; Ir -1.24 3.84 1.90; Ir -0.11 -4.45 -0.93; Ir 0.96 -2.14 3.97; Ir 0.95 0.52 4.49; Ir -1.25 2.01 3.98; Ir -3.46 -1.85 2.45; Ir -1.26 -3.34 2.98; Ir -3.49 0.81 2.97; Ir -4.53 -1.56 -0.05; Ir -4.68 0.95 -0.41; Ir -0.15 1.73 -4.59; Ir -0.14 -3.63 -3.53; Ir 4.33 2.31 -1.48; Ir -4.57 -0.65 -2.50; Ir 2.07 0.24 -5.07; Ir 2.07 -2.44 -4.57; Ir 4.30 0.53 -3.52; Ir -2.36 3.20 -4.03; Ir 4.31 -2.13 -2.99; Ir 3.21 -4.46 1.90; Ir -2.36 4.98 -2.00; Ir 3.18 -0.96 5.00; Ir 0.96 3.19 5.01; Ir 0.97 -4.82 3.47; Ir -3.47 3.49 3.47; Ir -2.35 -1.24 -5.55; Ir -3.48 -0.96 5.00; Ir -1.26 0.24 6.04; Ir -1.27 -2.44 5.54; Ir -3.58 5.12 1.39; Ir -0.14 -0.08 -6.59; Ir 3.17 -3.63 4.50; Ir -1.26 4.67 4.49; Ir 2.09 2.90 -5.56; Ir 3.17 1.71 5.54; Ir -0.15 -2.74 -6.10; Ir -2.37 1.41 -6.10; Ir -0.15 4.40 -5.07; Ir 0.97 -1.25 6.53; Ir -3.49 1.71 5.54; Ir 2.08 -5.11 -4.03; Ir -4.59 0.24 -5.07; Ir -4.59 -2.43 -4.56; Ir 5.40 2.01 3.97; Ir 4.31 -1.25 -5.56; Ir -1.25 2.90 6.53; Ir 0.96 -3.92 6.05; Ir 0.95 1.40 7.08; Ir 2.08 -1.56 -7.09; Ir -0.14 2.60 -7.11; Ir 4.29 1.41 -6.10; Ir 2.07 1.12 -7.63; Ir -2.36 4.08 -6.59; Ir 2.08 -4.23 -6.59; Ir 3.18 -0.08 7.56; Ir 3.17 -2.75 7.07; Ir -3.48 4.39 6.04; Ir -1.26 -1.56 8.07; Ir -3.48 -0.08 7.56; Ir -3.49 -2.75 7.08; Ir -2.36 -0.36 -8.14; Ir -2.37 -3.03 -7.63; Ir -4.58 -1.55 -7.09; Ir 0.96 4.07 7.56; Ir -1.26 1.12 8.60; Ir -0.16 -1.85 -8.66; Ir -4.59 1.12 -7.63; Ir 3.18 2.59 8.07; Ir 3.19 -5.40 6.53; Ir -3.48 2.59 8.07; Ir 0.96 -0.37 9.11; Ir 0.96 -3.04 8.60; Ir -0.15 0.81 -9.16; Ir 4.30 -0.36 -8.14; Ir -2.38 2.30 -8.66; Ir -0.14 -4.51 -8.14; Ir 2.08 -0.66 -9.66; Ir 4.28 2.30 -8.66; Ir -1.26 3.79 9.11; Ir 0.95 2.30 9.64; Ir 2.06 -3.34 -9.16; Ir -0.14 3.49 -9.66; Ir 3.17 -1.86 9.63; Ir -3.49 -1.86 9.63; Ir 2.04 2.01 -10.17; Ir 3.17 0.81 10.13; Ir 3.18 -4.52 9.11; Ir -2.40 -2.15 -10.17; Ir -3.48 5.27 8.60; Ir -2.38 4.97 -9.16; Ir -4.58 -0.66 -9.66; Ir -1.26 -0.66 10.63; Ir -1.27 -3.34 10.13; Ir -3.49 0.81 10.13; Ir -2.39 0.46 -10.73; Ir 4.26 -2.15 -10.17; Ir -0.04 -0.80 -11.24; Ir -0.17 -3.70 -10.73; Ir 0.93 -2.15 11.14; Ir -1.29 2.01 11.14; Ir 4.27 0.46 -10.73; Ir 0.96 -4.82 10.63; Ir -3.48 3.49 10.63; Ir -0.21 1.72 -11.60; Ir 0.94 0.46 11.70; Ir -2.26 3.36 -11.24; Ir 2.01 -2.44 -11.60; Ir 2.18 -4.95 -11.24; Ir 5.37 2.01 11.14; Ir -1.28 4.61 11.70; Ir 3.16 -3.70 11.70; Ir 3.29 -0.80 12.22; Ir -3.37 -0.80 12.22; Ir 1.07 3.36 12.22; Ir -4.65 -2.44 -11.60; Ir -1.32 -2.44 12.57; Ir 3.12 1.72 12.57; Ir -3.54 1.72 12.57"}, "run_times": ["relaxations with the learned potential PET-MAD, which propose the guest's sites, 3 runs (108 to 144 atoms): 107 to 316 s each on 16 vCPUs (AMD EPYC, Intel Xeon).", "r²SCAN relaxation, 3 runs (108 to 109 atoms): 135 to 345 s each on 8 vCPUs (AMD EPYC).", "r²SCAN single point, with a search for lower electronic states, in the DFT code, 4 runs (108 to 144 atoms): 302 to 1,833 s each on 16 vCPUs (AMD EPYC).", "PBEsol stresses of the perfect crystal, for its lattice, in the DFT code (1 atoms): 5 s on 16 vCPUs (AMD EPYC).", "PBEsol single point, with a search for lower electronic states, in the DFT code, 2 runs (108 to 109 atoms): 139 to 196 s each on 8 vCPUs (AMD EPYC).", "RPBE stresses of the perfect crystal, for its lattice, in the DFT code (1 atoms): 5 s on 16 vCPUs (AMD EPYC).", "RPBE single point, with a search for lower electronic states, in the DFT code, 2 runs (108 to 109 atoms): 145 to 190 s each on 8 vCPUs (AMD EPYC).", "r²SCAN relaxation, 15 runs (143 to 145 atoms): 412 to 2,636 s each on 16 vCPUs (AMD EPYC, Intel Xeon).", "r²SCAN single point, with a search for lower electronic states, in the DFT code, 9 runs (144 to 145 atoms): 54 to 104 s each on one H200.", "PBEsol single point, with a search for lower electronic states, in the DFT code, 4 runs (144 to 145 atoms): 21 to 38 s each on one H200.", "RPBE single point, with a search for lower electronic states, in the DFT code, 4 runs (144 to 145 atoms): 22 to 40 s each on one H200.", "r²SCAN relaxation (144 atoms): 23 s on one H200.", "PBEsol single point, with a search for lower electronic states, in the DFT code (145 atoms): 1,220 s on 16 vCPUs (Intel Xeon Platinum 8488C).", "RPBE single point, with a search for lower electronic states, in the DFT code (145 atoms): 1,053 s on 16 vCPUs (Intel Xeon)."]}